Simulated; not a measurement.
{"material": "Pnma LaScO₃(001) on Pm-3m SrZrO₃(110)", "family": "junctions of semiconductors and insulators", "design": {"substrate": "SrZrO3 Pm-3m", "film": "LaScO3", "fit": 1}, "method": "One abrupt interface between two stoichiometric slabs in vacuum, at 0 K, with the film strained to the substrate. Indices are on the axes of each space group's standard setting. Each crystal was relaxed beforehand in r²SCAN+rVV10 in VASP. The learned potential PET-MAD ranked its faces and endings, and with D3 chose the arrangement, and but for magnetic metals and some other magnets set the film's thinning and inner displacements and each slab's far face, which DFT holds as they are. r²SCAN+rVV10 in our DFT code (PAW, 480 eV, dipole correction) relaxed up to 6 Å on each side of the interface, and the same atoms of each slab alone, for up to three pairs of endings. The values are those of the pair with the highest work of separation less the cost of its two cuts, which is the potential's less what the bare slabs gain in DFT. That pair's bare film is then compared, by its shape, with a table, made once beforehand, of the substrates that this library's calculations relaxed for the same cut of its face. Here the most like of them lies clearly above the lowest in a cell that tiles this one, of those with no more paired anions. So the film is also started from that lowest slab, strained to fit, and relaxed and run in the same way as the search's. It ends 0.10 J/m² lower, so the work of separation, the film's bare levels and the dipole are that film's. The field that carries the film's band edges to the interface in the joined cell is still fitted with the search's own film. Band edges are those of the unstrained bulk crystals in HSE06, plus any spin–orbit shift, lined up by the atoms' potentials in each slab's middle, and followed to the interface along any field there. The spin–orbit shifts of SrZrO₃ and LaScO₃ are from r²SCAN in VASP.", "check_against_measurements": {"summary": "The valence offsets were compared with published measurements on 103 pairs, whatever face was measured, and the conduction offsets on 40, many of them derived from measured gaps. They were 0.91 and 0.93 eV off (root mean square). Half of the valence offsets were within 0.38 eV, but 19 missed by over 1 eV, and the worst by 3.9 eV. Sorted afterwards, those with a face that is said to be made neutral by a partly filled plane, or with a warning of a field, did no better than predicting no change, and those with a gap of over 6 eV were about 1.2 eV off. The work and the dipole are unchecked. About a fifth of the library was added after this comparison: most of its magnets, ordered alloys and semimetals, every crystal of over 24 atoms, and those with Pr, Nd or a noble gas.", "properties": {"valence offset": {"bar": "missed, with a mean error in a change of 0.92 eV, against a bar of 0.35 and 1.76 for predicting no change", "least_change_taken_as_resolved": "0.95 eV"}, "conduction offset": {"bar": "missed, with a mean error in a change of 0.70 eV, against a bar of 0.35 and 1.42 for predicting no change", "least_change_taken_as_resolved": "0.95 eV"}}}, "warnings": ["Nothing tests how far the two crystals would react in time, or whether this interface could be grown. Other faces, endings or oxygen contents can give very different values."], "caution": "Some of these results are doubtful; see the notes after them.", "substrate": {"formula": "SrZrO3", "space_group": "Pm-3m", "lattice_lengths_A": [4.14, 4.14, 4.14], "face": "(110)", "cells_in_the_ending": 1, "outer_planes_before_relaxing": "O, SrZrO at 1.5 Å, O₂ at 2.9 Å (the cut goes through a plane of O₂, and leaves it partly filled, with O)", "on_the_relaxed_bare_face": "each element's outermost atom lies at a depth of 0.0 Å for O, 0.9 Å for Sr and 0.9 Å for Zr", "hse06_gap_eV": 4.85, "r2scan_rvv10_gap_without_spin_orbit_coupling_eV": 3.9, "spin_orbit_coupling_included": true, "bare_ionisation_energy_eV": 7.04, "bare_electron_affinity_eV": 2.19}, "film": {"formula": "LaScO3", "space_group": "Pnma", "lattice_lengths_A": [5.786, 8.083, 5.672], "face": "(001)", "cells_in_the_ending": 1, "outer_planes_before_relaxing": "O, O at 0.5 Å, O at 1.1 Å, La₂Sc₂ at 1.7 Å (the cut goes through a plane of O₂, and leaves it partly filled, with O)", "on_the_relaxed_bare_face": "each element's outermost atom lies at a depth of 0.0 Å for O, 0.6 Å for La and 0.8 Å for Sc", "note": "The lattice lengths are the unstrained crystal's, and the bare levels the strained film's.", "hse06_gap_eV": 5.84, "r2scan_rvv10_gap_without_spin_orbit_coupling_eV": 4.51, "spin_orbit_coupling_included": true, "bare_ionisation_energy_eV": 6.48, "bare_electron_affinity_eV": 0.65}, "fit": "1 cell of LaScO₃(001) on 2 of SrZrO₃(110), with [100] along [1-10], in 48.5 Å² and 140 atoms; the film is strained by +2.4% and +1.2% in the plane and −1.3% along its normal", "values": {"valence_offset_eV": 0.1, "conduction_offset_eV": 1.09, "work_of_separation_J_per_m2": 3.05, "shortest_distance_across_A": 2.07, "interface_dipole_eV": -0.45, "alignment": "between types I and II, as the two valence edges are nearly level"}, "standard_errors": {"valence_offset_eV": 0.01, "conduction_offset_eV": 0.01, "work_of_separation_J_per_m2": 0.01, "shortest_distance_across_A": 0.01}, "definitions": {"valence_offset_eV": "The film's valence edge less the substrate's.", "conduction_offset_eV": "The film's conduction edge less the substrate's.", "work_of_separation_J_per_m2": "The energy to part the interface into two relaxed slabs, with the film still strained.", "shortest_distance_across_A": "The shortest distance between an atom of the substrate and one of the film.", "interface_dipole_eV": "How far joining raises the film's levels against the substrate's, from where a common vacuum level puts them.", "standard_errors": "Rough allowances for tied endings or joined cells, a field in a slab, charge in r²SCAN's bands or a semimetal's gap on the k-mesh. They aren't statistical, and leave out the method's own error."}, "search": ["the learned potential PET-MAD, with D3's dispersion, relaxed 32 placings of 2 pairs of endings, and has a work of separation of 3.19 J/m² for this one, against its own bare slabs", "SrZrO₃ ends, before relaxing and in one cell of its face, in O, SrZrO at 1.5 Å, O₂ at 2.9 Å (the cut goes through a plane of O₂, and leaves it partly filled, with O)", "LaScO₃ ends, before relaxing and in one cell of its face, in O, O at 0.5 Å, O at 1.1 Å, La₂Sc₂ at 1.7 Å (the cut goes through a plane of O₂, and leaves it partly filled, with O)"], "other_endings": ["with LaScO₃ ending in O₂, O at 0.6 Å, La₂Sc₂ at 1.2 Å, O at 1.7 Å, the search's own cells rank 0.00 J/m² behind in the same DFT, and that pair was taken no further", "another pair of endings ties with the first, in this ranking or in the potential's alone, so its values could have come first"], "bonding": "shortest distance across 2.07 Å (O–Zr, the film's atom first); contacts within 1.17 times their covalent radii and 0.7 Å of both atoms' shortest: O–Zr 4.1 per nm² at 2.07 Å, Sc–O 4.1 per nm² at 2.13 Å, La–O 6.2 per nm² at 2.45–2.49 Å, O–Sr 6.2 per nm² at 2.46–2.51 Å", "structure": {"cell_A": [[0.0, 5.855, 0.0], [-8.28, 0.0, 0.0], [0.0, 0.0, 53.76]], "symbols": "O Sr Zr O O O Sr Zr O O O Sr Zr O O O Sr Zr O O O Sr Zr O O O Sr Zr O O O Sr Zr O O O Sr Zr O O O Sr Zr O O O Sr Zr O O O Sr Zr O O O Sr Zr O O O Sr Zr O O O Sr Zr O O O O O La Sc Sc La O O O O O O La Sc Sc La O O O O O O La Sc Sc La O O O O O O La Sc Sc La O O O O O O La Sc Sc La O O O O O O La Sc Sc La O O O O O O La Sc Sc La O O O", "substrate_atoms": 70, "positions_from_the_learned_potential_A": [[-2.07, 4.83, 7.43], [-4.14, 0.12, 8.29], [-2.07, 3.13, 8.34], [-4.14, 2.68, 8.14], [-2.07, 1.16, 9.5], [-2.07, 4.01, 10.1], [-4.14, 3.08, 11.38], [-2.07, 0.03, 11.18], [-4.14, 5.76, 11.22], [-2.07, 4.39, 12.69], [-2.07, 1.46, 12.69], [-4.14, 0.0, 14.16], [-2.07, 2.93, 14.16], [-4.14, 2.93, 14.16], [-2.07, 1.46, 15.62], [-2.07, 4.39, 15.62], [-4.14, 2.93, 17.08], [-2.07, 0.0, 17.08], [-4.14, 0.0, 17.08], [-2.07, 4.39, 18.55], [-2.07, 1.46, 18.55], [-4.14, 0.0, 20.01], [-2.07, 2.93, 20.01], [-4.14, 2.93, 20.01], [-2.07, 1.46, 21.48], [-2.07, 4.39, 21.48], [-4.13, 2.82, 22.79], [-2.02, 0.02, 22.96], [-4.14, 0.09, 23.12], [-1.83, 4.6, 24.59], [-1.68, 1.66, 24.22], [-4.14, 5.63, 25.83], [-2.08, 2.9, 25.81], [-4.14, 3.02, 25.3], [-2.48, 4.11, 27.48], [-6.21, 4.83, 7.43], [-8.28, 0.12, 8.29], [-6.21, 3.13, 8.34], [-8.28, 2.68, 8.14], [-6.21, 1.16, 9.5], [-6.21, 4.01, 10.1], [-0.0, 3.08, 11.38], [-6.21, 0.03, 11.18], [-8.28, 5.76, 11.22], [-6.21, 4.39, 12.69], [-6.21, 1.46, 12.69], [0.0, 0.0, 14.16], [-6.21, 2.93, 14.16], [0.0, 2.93, 14.16], [-6.21, 1.46, 15.62], [-6.21, 4.39, 15.62], [0.0, 2.93, 17.08], [-6.21, 0.0, 17.08], [0.0, 0.0, 17.08], [-6.21, 4.39, 18.55], [-6.21, 1.46, 18.55], [0.0, 0.0, 20.01], [-6.21, 2.93, 20.01], [0.0, 2.93, 20.01], [-6.21, 1.46, 21.48], [-6.21, 4.39, 21.48], [-0.0, 3.0, 22.8], [-6.26, 0.02, 22.95], [-0.0, 5.72, 22.65], [-6.45, 4.6, 24.59], [-6.6, 1.65, 24.22], [-8.27, 0.16, 25.75], [-6.19, 2.9, 25.8], [-0.0, 2.85, 26.33], [-5.81, 4.11, 27.48], [-1.97, 3.69, 46.33], [-6.31, 1.98, 46.28], [-4.08, 0.25, 45.79], [-8.1, 3.11, 45.43], [-2.16, 5.5, 45.39], [-6.12, 0.21, 45.38], [-4.02, 2.71, 45.44], [-8.27, 5.63, 45.1], [-5.81, 4.11, 44.37], [-2.71, 4.33, 43.93], [-5.93, 1.12, 43.62], [-2.43, 1.34, 43.89], [-8.28, 2.75, 43.14], [-4.16, 5.67, 42.67], [-2.08, 2.93, 42.57], [-6.19, 2.96, 42.59], [-8.26, 0.28, 42.55], [-4.17, 3.07, 42.02], [-6.65, 4.67, 41.48], [-1.54, 4.63, 41.4], [-6.66, 1.73, 40.94], [-1.6, 1.72, 40.95], [-4.14, 0.21, 40.36], [-8.27, 3.2, 39.89], [-2.07, 0.0, 39.8], [-6.2, 5.85, 39.8], [-4.14, 2.66, 39.71], [-8.27, 5.64, 39.24], [-5.76, 4.13, 38.66], [-2.54, 4.14, 38.65], [-5.76, 1.2, 38.14], [-2.53, 1.21, 38.14], [-8.27, 2.72, 37.56], [-4.14, 5.59, 37.09], [-2.07, 2.93, 37.0], [-6.21, 2.93, 37.0], [-8.27, 0.27, 36.91], [-4.14, 3.13, 36.44], [-6.65, 4.66, 35.86], [-1.6, 4.65, 35.85], [-6.66, 1.73, 35.34], [-1.6, 1.72, 35.35], [-4.14, 0.21, 34.76], [-8.27, 3.2, 34.29], [-2.07, 0.0, 34.2], [-6.2, 5.85, 34.2], [-4.14, 2.66, 34.11], [-8.27, 5.64, 33.64], [-5.76, 4.13, 33.06], [-2.54, 4.14, 33.05], [-5.74, 1.21, 32.56], [-2.53, 1.21, 32.56], [-0.0, 2.71, 31.96], [-4.14, 5.58, 31.5], [-2.07, 2.92, 31.42], [-6.21, 2.92, 31.42], [-8.28, 0.27, 31.3], [-4.14, 3.13, 30.87], [-6.65, 4.64, 30.28], [-1.63, 4.64, 30.28], [-6.65, 1.72, 29.77], [-1.62, 1.72, 29.77], [-4.14, 0.2, 29.17], [-8.28, 3.22, 28.75], [-2.06, 0.01, 28.61], [-6.22, 0.0, 28.62], [-4.14, 2.64, 28.58], [-0.0, 5.63, 28.17], [-5.78, 1.27, 27.01], [-2.5, 1.28, 27.02]], "relaxed_positions_A": [[-2.07, 4.83, 7.43], [-4.14, 0.12, 8.29], [-2.07, 3.13, 8.34], [-4.14, 2.68, 8.14], [-2.07, 1.16, 9.5], [-2.07, 4.01, 10.1], [-4.14, 3.08, 11.38], [-2.07, 0.03, 11.18], [-4.14, 5.76, 11.22], [-2.07, 4.39, 12.69], [-2.07, 1.46, 12.69], [-4.14, 0.0, 14.16], [-2.07, 2.93, 14.16], [-4.14, 2.93, 14.16], [-2.07, 1.46, 15.62], [-2.07, 4.39, 15.62], [-4.14, 2.93, 17.08], [-2.07, 0.0, 17.08], [-4.14, 0.0, 17.08], [-2.07, 4.39, 18.55], [-2.07, 1.46, 18.55], [-4.14, 0.0, 20.01], [-2.07, 2.93, 20.01], [-4.14, 2.93, 20.01], [-2.07, 1.46, 21.48], [-2.07, 4.39, 21.48], [-4.14, 2.82, 22.81], [-2.02, 0.01, 22.96], [-4.14, 0.08, 23.13], [-1.82, 4.59, 24.59], [-1.69, 1.65, 24.22], [-4.14, 5.63, 25.85], [-2.08, 2.9, 25.81], [-4.14, 3.01, 25.32], [-2.46, 4.1, 27.49], [-6.21, 4.83, 7.43], [-8.28, 0.12, 8.29], [-6.21, 3.13, 8.34], [-8.28, 2.68, 8.14], [-6.21, 1.16, 9.5], [-6.21, 4.01, 10.1], [-0.0, 3.08, 11.38], [-6.21, 0.03, 11.18], [-8.28, 5.76, 11.22], [-6.21, 4.39, 12.69], [-6.21, 1.46, 12.69], [0.0, 0.0, 14.16], [-6.21, 2.93, 14.16], [0.0, 2.93, 14.16], [-6.21, 1.46, 15.62], [-6.21, 4.39, 15.62], [0.0, 2.93, 17.08], [-6.21, 0.0, 17.08], [0.0, 0.0, 17.08], [-6.21, 4.39, 18.55], [-6.21, 1.46, 18.55], [0.0, 0.0, 20.01], [-6.21, 2.93, 20.01], [0.0, 2.93, 20.01], [-6.21, 1.46, 21.48], [-6.21, 4.39, 21.48], [0.0, 2.98, 22.81], [-6.26, 0.01, 22.96], [0.0, 5.73, 22.65], [-6.46, 4.59, 24.59], [-6.6, 1.65, 24.22], [-8.28, 0.15, 25.76], [-6.2, 2.9, 25.81], [-0.0, 2.86, 26.33], [-5.82, 4.1, 27.49], [-1.97, 3.68, 46.36], [-6.31, 1.98, 46.31], [-4.08, 0.25, 45.82], [-8.1, 3.11, 45.45], [-2.16, 5.49, 45.42], [-6.12, 0.2, 45.4], [-4.02, 2.7, 45.46], [-8.27, 5.63, 45.13], [-5.81, 4.1, 44.39], [-2.71, 4.32, 43.96], [-5.93, 1.11, 43.65], [-2.43, 1.33, 43.92], [-8.28, 2.74, 43.17], [-4.16, 5.66, 42.7], [-2.08, 2.93, 42.6], [-6.19, 2.96, 42.62], [-8.26, 0.28, 42.58], [-4.17, 3.07, 42.05], [-6.65, 4.67, 41.51], [-1.54, 4.63, 41.42], [-6.66, 1.72, 40.97], [-1.61, 1.72, 40.97], [-4.14, 0.2, 40.38], [-8.27, 3.19, 39.92], [-2.07, -0.0, 39.83], [-6.2, 5.85, 39.83], [-4.14, 2.65, 39.74], [-8.27, 5.64, 39.27], [-5.76, 4.12, 38.69], [-2.54, 4.14, 38.68], [-5.76, 1.2, 38.17], [-2.53, 1.2, 38.17], [-8.27, 2.71, 37.59], [-4.14, 5.58, 37.11], [-2.07, 2.92, 37.03], [-6.21, 2.92, 37.03], [-8.27, 0.27, 36.94], [-4.14, 3.13, 36.47], [-6.65, 4.65, 35.89], [-1.6, 4.64, 35.88], [-6.66, 1.72, 35.37], [-1.61, 1.72, 35.37], [-4.14, 0.2, 34.78], [-8.27, 3.19, 34.32], [-2.07, -0.0, 34.23], [-6.2, 5.85, 34.23], [-4.14, 2.65, 34.14], [-8.27, 5.64, 33.67], [-5.76, 4.12, 33.09], [-2.54, 4.14, 33.08], [-5.77, 1.19, 32.57], [-2.51, 1.2, 32.58], [-0.0, 2.73, 31.96], [-4.14, 5.58, 31.51], [-2.07, 2.93, 31.44], [-6.21, 2.92, 31.44], [-8.28, 0.27, 31.34], [-4.14, 3.11, 30.9], [-6.63, 4.66, 30.31], [-1.65, 4.66, 30.31], [-6.64, 1.74, 29.78], [-1.65, 1.74, 29.78], [-4.14, 0.19, 29.18], [-8.28, 3.23, 28.76], [-2.06, 0.01, 28.63], [-6.22, 0.01, 28.63], [-4.14, 2.64, 28.6], [0.0, 5.64, 28.2], [-5.79, 1.26, 27.02], [-2.49, 1.26, 27.02]], "largest_force_eV_per_A": 0.01}, "notes_on_the_results": {"warnings": ["SrZrO₃'s bare levels, and so the dipole, are those of its partly filled plane, and may be far from a real surface's. So may the line-up, where the crystals hardly bond.", "LaScO₃'s bare levels, and so the dipole, are those of its partly filled plane, and may be far from a real surface's. So may the line-up, where the crystals hardly bond.", "The joined cell has rearranged, moving an atom of O in LaScO₃ by 2.9 Å, and another search could end elsewhere.", "Alone, the slab of LaScO₃ has rearranged, moving an atom of O by 2.7 Å. Its bare levels are that slab's, and the work is measured against it.", "The joined cell is the search's own, and wasn't started again from the lower bare film, so it may not be the lowest. A lower one would have a higher work, and could have another line-up and dipole.", "The comparison with measurements had each search's own bare slabs and joined cell, so it doesn't test a work that is found this way."]}, "run_times": ["structure search with the learned potential PET-MAD and D3 (140 atoms): 477 s on 16 vCPUs (AMD EPYC).", "r²SCAN+rVV10 potentials and edges of a bulk crystal in our DFT code, 2 runs (5 to 20 atoms): 4 to 11 s each on 16 vCPUs (AMD EPYC).", "HSE06 band edges of a bulk crystal in our DFT code (5 atoms): 7 s on 16 vCPUs (AMD EPYC).", "HSE06 band edges of a bulk crystal in our DFT code (20 atoms): 10 s on 60 vCPUs (AMD EPYC).", "r²SCAN+rVV10 relaxation of a slab in our DFT code, 5 runs (70 to 140 atoms): 60 to 307 s each on 16 vCPUs (AMD EPYC, Intel Xeon).", "r²SCAN+rVV10 single point of a slab in our DFT code, 5 runs (70 to 140 atoms): 37 to 168 s each on 16 vCPUs (AMD EPYC, Intel Xeon).", "r²SCAN+rVV10 relaxation of the film that starts from the table's slab in our DFT code (70 atoms): 116 s on 16 vCPUs (Intel Xeon).", "r²SCAN+rVV10 single point of the film that starts from the table's slab in our DFT code (70 atoms): 104 s on 16 vCPUs (Intel Xeon).", "HSE06 band edges of SrZrO₃, at listed points and over the zone, in our DFT code (5 atoms): 11 s on 16 vCPUs (AMD EPYC).", "HSE06 band edges of LaScO₃, at listed points and over the zone, in our DFT code (20 atoms): 21 s on 16 vCPUs (AMD EPYC)."]}